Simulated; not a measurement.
{"material": "amorphous Si₆₃Sc₂₉Al₈ oxynitride with 17% N", "family": "silicate, aluminate and oxynitride glasses", "design": {"Al": 8, "Mg": 0, "Sr": 0, "La": 0, "Y": 0, "Sc": 29, "Ta": 0, "Ti": 0, "nitrogen": 17}, "nominal_atomic_percent": {"Si": 23.57, "Sc": 10.85, "Al": 2.99, "O": 51.95, "N": 10.64}, "method": "One small cell of this glass, which a learned potential quenched from the melt. r²SCAN in the DFT code relaxed the atoms without spin, in a cell whose volume the potential had set, and HSE06 was run on the result. A gap lies between a cell's highest filled and lowest empty levels at Γ, so tail and defect states count. The formation energy is from the elements' crystals and O₂ and N₂ molecules, with no correction. The quench is many orders of magnitude faster than any real melt's, and the glass has no hydrogen or pores, so a deposited film may be denser or lighter. This composition may crystallise, unmix or lose nitrogen when it is really melted.", "check_against_measurements": "None of these values has been checked against measurements.", "atoms_in_the_cell": {"Al": 3, "N": 8, "O": 42, "Sc": 9, "Si": 18}, "shows_crystalline_order": false, "formation_energy_ev_per_atom": -2.784, "r2scan_gap_ev": 2.886, "hse06_gap_ev": 4.132, "relaxation": {"converged": true, "steps": 9, "energy_change_ev": -0.126, "largest_force_left_ev_per_angstrom": 0.04}, "structure_from_the_learned_potential": {"cubic_cell_side_angstrom": 10.112, "positions_angstrom": {"Al": [[6.006, 6.181, 4.418], [8.959, 6.214, 3.457], [3.524, 6.212, 9.048]], "N": [[9.174, 0.075, 1.814], [6.904, 8.139, 7.388], [4.709, 7.494, 8.337], [4.507, 2.603, 6.923], [1.535, 5.065, 1.588], [8.199, 6.093, 8.828], [0.814, 1.39, 0.145], [4.826, 7.448, 5.295]], "O": [[7.089, 9.667, 3.384], [2.432, 6.245, 5.811], [9.383, 0.051, 4.527], [4.603, 9.197, 2.164], [8.55, 9.151, 9.321], [4.75, 9.853, 6.629], [6.197, 6.388, 2.652], [2.977, 6.93, 3.209], [1.605, 10.061, 7.922], [3.57, 6.753, 0.683], [8.28, 3.063, 5.634], [6.337, 7.098, 0.127], [1.621, 0.689, 2.806], [8.325, 1.582, 9.914], [5.548, 1.632, 2.46], [2.983, 9.758, 0.128], [0.077, 5.326, 6.622], [6.895, 4.591, 0.568], [2.224, 8.717, 4.961], [3.584, 1.323, 4.626], [6.598, 9.888, 0.806], [2.116, 3.942, 7.095], [2.108, 3.191, 3.62], [8.134, 0.442, 7.039], [3.934, 4.545, 8.811], [5.973, 1.674, 5.15], [10.066, 2.338, 7.881], [1.816, 6.257, 8.471], [6.366, 5.672, 7.177], [9.407, 3.915, 9.871], [2.929, 2.052, 8.949], [10.075, 4.882, 3.775], [9.502, 8.278, 6.951], [4.117, 4.599, 2.317], [9.343, 7.903, 3.432], [7.32, 3.461, 8.266], [1.093, 1.543, 5.409], [5.616, 4.476, 4.698], [7.774, 6.214, 4.787], [8.581, 6.155, 1.67], [0.002, 2.697, 2.332], [1.025, 7.812, 1.045]], "Sc": [[7.875, 1.192, 5.271], [2.356, 8.76, 2.001], [4.779, 8.59, 0.167], [0.833, 9.617, 6.152], [6.344, 3.681, 6.53], [4.752, 3.157, 3.483], [0.053, 3.231, 6.203], [8.459, 6.436, 6.703], [0.189, 6.244, 0.33]], "Si": [[2.092, 0.685, 9.278], [0.359, 1.215, 1.764], [3.406, 3.258, 7.985], [5.212, 8.252, 6.8], [6.523, 6.768, 8.484], [3.149, 7.373, 4.852], [2.06, 1.636, 4.141], [8.276, 9.114, 7.694], [6.962, 6.058, 1.291], [1.637, 5.53, 7.014], [0.893, 4.029, 2.752], [3.064, 5.742, 1.956], [8.753, 9.366, 3.265], [9.71, 2.33, 9.422], [8.187, 0.098, 0.39], [7.9, 4.474, 9.344], [5.896, 0.085, 2.321], [4.632, 1.244, 5.973]]}}, "structure_relaxed_by_dft": {"cubic_cell_side_angstrom": 10.112, "positions_angstrom": {"Al": [[6.012, 6.169, 4.425], [8.951, 6.217, 3.459], [3.49, 6.23, 9.057]], "N": [[9.181, 0.065, 1.82], [6.884, 8.142, 7.399], [4.691, 7.473, 8.328], [4.486, 2.615, 6.931], [1.511, 5.098, 1.587], [8.197, 6.075, 8.821], [0.805, 1.363, 0.129], [4.818, 7.443, 5.288]], "O": [[7.108, 9.652, 3.404], [2.433, 6.237, 5.842], [9.377, 0.06, 4.546], [4.642, 9.169, 2.145], [8.548, 9.178, 9.307], [4.731, 9.855, 6.623], [6.223, 6.369, 2.653], [2.945, 6.944, 3.222], [1.649, 10.06, 7.908], [3.528, 6.797, 0.702], [8.309, 3.052, 5.643], [6.332, 7.078, 0.115], [1.626, 0.685, 2.787], [8.319, 1.601, 9.932], [5.579, 1.608, 2.492], [3.014, 9.748, 0.098], [0.067, 5.31, 6.631], [6.916, 4.585, 0.56], [2.22, 8.707, 5.02], [3.595, 1.336, 4.6], [6.622, 9.885, 0.817], [2.097, 3.94, 7.132], [2.115, 3.202, 3.596], [8.077, 0.451, 7.035], [3.939, 4.571, 8.819], [5.974, 1.687, 5.181], [10.062, 2.273, 7.87], [1.776, 6.247, 8.499], [6.37, 5.668, 7.154], [9.432, 3.915, 9.828], [2.931, 2.063, 8.978], [10.06, 4.867, 3.773], [9.486, 8.311, 6.95], [4.098, 4.617, 2.312], [9.363, 7.898, 3.458], [7.319, 3.449, 8.261], [1.106, 1.548, 5.396], [5.605, 4.463, 4.68], [7.775, 6.213, 4.803], [8.599, 6.174, 1.662], [10.108, 2.695, 2.316], [0.983, 7.866, 1.017]], "Sc": [[7.863, 1.196, 5.264], [2.374, 8.743, 1.908], [4.856, 8.6, 0.154], [0.832, 9.64, 6.171], [6.351, 3.665, 6.543], [4.761, 3.172, 3.464], [0.06, 3.223, 6.226], [8.481, 6.441, 6.709], [0.182, 6.264, 0.296]], "Si": [[2.108, 0.688, 9.271], [0.363, 1.209, 1.756], [3.404, 3.273, 8.013], [5.196, 8.253, 6.795], [6.514, 6.744, 8.463], [3.141, 7.369, 4.87], [2.071, 1.646, 4.128], [8.25, 9.132, 7.686], [6.979, 6.04, 1.289], [1.62, 5.521, 7.039], [0.88, 4.033, 2.743], [3.045, 5.758, 1.967], [8.777, 9.358, 3.29], [9.7, 2.319, 9.407], [8.201, 0.104, 0.388], [7.905, 4.456, 9.333], [5.916, 0.066, 2.345], [4.629, 1.258, 5.979]]}}, "run_times": ["a learned potential's quench at 7 K/ps in LAMMPS, 4 melts to a run, 4 runs (398 to 401 atoms): 4,934 to 5,042 s each on 4 vCPUs (AMD EPYC).", "a learned potential's quench of 6 small cells in LAMMPS (80 atoms): 306 s on 4 vCPUs (AMD EPYC).", "r²SCAN relaxation, 6 runs (78 to 80 atoms): 20 to 70 s each on 16 vCPUs (AMD EPYC, Intel Xeon).", "r²SCAN single point, 6 runs (78 to 80 atoms): 6 to 14 s each on 16 vCPUs (AMD EPYC, Intel Xeon).", "HSE06 single point, 6 runs (78 to 80 atoms): 14 to 27 s each on 16 vCPUs (AMD EPYC, Intel Xeon)."]}